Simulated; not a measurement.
{"reaction": "Nb((CH3)3CN)(N(CH3)2)3 + SiHCl3 → Nb((CH3)3CN)(N(CH3)2)2(SiCl3) + HN(CH3)2", "what": "Silylation in the gas: the SiCl3 of SiHCl3 takes the place of N(CH3)2 on Nb, and that leaves with its H.", "abbreviations": {"(CH3)3CN": "tert-butylimido, bound by N"}, "about": "One reaction of two uncharged molecules in the gas. The first is a precursor for atomic layer or chemical vapour deposition, a fragment of one or the product of its earlier exchanges, and the other a co-reactant, etchant, by-product or radical that it may meet. Such reactions run where doses overlap, and are only analogues of those on a surface. The reaction was listed by rule, so the same pair may react faster in another way, and its molecules may never have been made. Each is taken as a monomer, though some, such as BH3 and many of Al's, dimerise. Formulas show which atoms are joined, and no multiple bonds.", "method": {"program": "PySCF 2.15.1, in Gaussian basis sets with density fitting. Elements beyond Kr have scalar-relativistic core potentials, and lighter ones no relativity.", "search": "The learned potential OrbMol-v2 searched each molecule's shapes, conformers and spins. It sought the path from random guesses with the bonds half made, and by drawing the free molecules together, and followed each saddle down on both sides. Isomers of one complex are taken to interconvert freely.", "structures": "The lowest few forms of each molecule and the lowest path's saddles were relaxed in ωB97X-D3(BJ), in def2-TZVP with def2-SVP on C and H. So were that path's intermediates, and the reactants' complex and the deepest one where the potential binds them by over 34 kJ/mol, in one whole spin. That functional also gave the harmonic vibrations (by finite differences), the dipoles, the Mayer bond orders and the Hirshfeld charges, whose free atoms are spherical, spin-restricted Hartree–Fock ones.", "energies": "Single points on those structures in def2-TZVPD, with no counterpoise correction. ωB97M-V is the main method, and each molecule has the spin that is lowest in it. Open shells are unrestricted, and so is a singlet saddle, pair's complex or molecule with a partly filled d shell, where ωB97X-D3(BJ) finds that lower. Those states were tested for stability only in that functional, from which the others start. The d⁰ molecules of Cr, Ru and Os were tested too, unless a doubt says otherwise, but are taken as open shells only where all four functionals prefer that by 8 kJ/mol or more, since exact exchange favours it. Other singlet molecules are restricted and untested. r²SCAN has no exact exchange, and usually puts barriers too low. Spin–orbit coupling is left out, but for the levels of free O, OH and halogen atoms, which are from separate first-order PBE0 runs in our DFT code.", "thermal_terms": "Ideal gases at 1 bar, of rigid rotors with unscaled harmonic vibrations, each in one conformer. The entropy of modes under about 100 cm⁻¹ is damped by Grimme's formula. All the methods share these terms."}, "known_errors": ["Against measurements on small molecules, ωB97M-V missed three of our five marks. Its reaction enthalpies are off by 7 kJ/mol on average (8%) in 27 cases with no transition metal, which passed, and by 20 (24%) in 14 with one, which missed. Its 16 rates of abstraction are off threefold on average, which passed. Its 12 other rates are off twentyfold, and their changes between like cases by 106%, which missed. The worst are its only two of transition metals: Ti(NMe2)4 with NH3 is ten million times too slow, for no known reason, and Fe(CO)4 with H2, which changes spin, 20,000 times too fast. Its 20 activation energies are off by 7 kJ/mol (42%), which missed. In that order CCSD(T), which lacks that Ti case, is off by 6%, 16%, elevenfold, eightfold and 21%. Four more cases have no calculated rate. Nearly all the rates are of silanes and germanes, and none is of Mo, W, Ru, Rh or Ir, nor of an exchange between centres, a silylation, an addition to an oxo or a transfer of O.", "In 47 random cases with a rate, most of them small, a separate search from other random starts gave one over ten times higher in 1 (2%), by 300,000 times, and over ten times lower in 2.", "DFT refines only the potential's lowest saddle for a stage, unless that fails. "], "molecules": {"Nb((CH3)3CN)(N(CH3)2)3": {"spin": "singlet", "reacting_bonds": ["Nb–N 2.00 Å, order 0.85"], "charges_e": ["Nb +0.78"], "dipole_D": 0.88, "symmetry_number": 3}, "SiHCl3": {"spin": "singlet", "reacting_bonds": ["H–Si 1.47 Å, order 0.94"], "dipole_D": 0.83, "symmetry_number": 3}, "Nb((CH3)3CN)(N(CH3)2)2(SiCl3)": {"spin": "singlet", "reacting_bonds": ["Nb–Si 2.57 Å, order 0.84"], "charges_e": ["Nb +0.66"], "dipole_D": 5.25, "symmetry_number": 1}, "HN(CH3)2": {"spin": "singlet", "reacting_bonds": ["H–N 1.01 Å, order 0.98"], "dipole_D": 1.07, "symmetry_number": 1}}, "reaction_enthalpy_at_298_K_kJ_mol": {"ωB97M-V": 32.7, "PW6B95-D3(BJ)": 25.8, "PBE0-D3(BJ)": 20.6, "r²SCAN-D4": 36.6, "range": "16.0 kJ/mol, 55% of their mean size", "signs": "agree"}, "of_which_zero_point_kJ_mol": 7.9, "reaction_entropy_at_298_K_J_mol_K": 21.4, "ωB97M-V_reaction_free_energy_at_1_bar_kJ_mol": {"100 °C": 25.6, "200 °C": 24.7, "300 °C": 24.1, "400 °C": 23.7}, "paths": [{"whole_spin": "singlet", "tries": 272, "path": "The lowest found, which DFT didn't confirm whole, so it has no rate. A lower one may exist.", "stages": [{"saddle_between": "the reactants' complex and an intermediate that of the reacting bonds has only the old Nb–N and the new H–N, by descents on the potential, whose saddle is like this one", "imaginary_mode_cm-1": "1314i", "enthalpy_over_the_free_reactants_at_298_K_kJ_mol": {"ωB97M-V": 50.5, "PW6B95-D3(BJ)": 46.3, "PBE0-D3(BJ)": 30.6, "r²SCAN-D4": 38.7, "range": "19.9 kJ/mol, 48% of their mean size", "signs": "agree"}, "of_which_zero_point_kJ_mol": -2.5, "entropy_at_298_K_J_mol_K": -169.8, "parting": ["Nb–N 2.11 Å, order 0.55", "H–Si 1.83 Å, order 0.77"], "forming": ["Nb–Si 4.11 Å, order 0.03", "H–N 1.33 Å, order 0.29"], "charge_on_the_first_reactants_atoms_e": 0.33, "structure_Å": "Nb 0.00 0.00 0.00; C 0.99 0.59 -3.77; H 0.08 1.21 -3.81; H 0.69 -0.47 -3.80; H 1.60 0.81 -4.66; C 1.78 0.88 -2.49; C 2.11 2.38 -2.39; H 2.72 2.70 -3.26; H 2.68 2.59 -1.48; H 1.19 2.98 -2.38; C 3.07 0.05 -2.47; H 3.62 0.21 -1.53; H 2.84 -1.02 -2.57; H 3.73 0.35 -3.31; N 0.97 0.52 -1.34; C -2.43 -0.07 -1.98; H -3.12 -0.76 -2.49; H -3.01 0.81 -1.64; H -1.67 0.26 -2.70; N -1.78 -0.75 -0.86; C -2.75 -1.29 0.10; H -3.40 -0.50 0.52; H -3.40 -2.04 -0.40; H -2.23 -1.80 0.92; C 0.15 2.95 1.02; H -0.68 3.68 0.96; H 0.77 3.05 0.11; H 0.77 3.22 1.89; N -0.35 1.59 1.13; C -1.17 1.40 2.31; H -0.60 1.55 3.24; H -1.60 0.38 2.34; H -2.03 2.10 2.31; C 2.12 -2.23 0.46; H 1.92 -3.31 0.36; H 2.48 -1.87 -0.50; H 2.92 -2.10 1.22; N 0.92 -1.52 0.86; C 0.40 -2.00 2.13; H 0.10 -3.06 2.06; H 1.16 -1.90 2.93; H -0.49 -1.42 2.45; Cl -0.55 -4.85 -0.39; Si -0.78 -3.51 -1.99; H -1.32 -1.87 -1.40; Cl 1.12 -3.49 -2.88; Cl -1.94 -4.58 -3.35"}, {"no_saddle_in_DFT": "The potential has one between an intermediate and the products' complex. Its run crashed, or ran out of time or memory."}], "lowest_complexes_found": [{"what": "the products' complex", "enthalpy_over_the_free_reactants_at_298_K_kJ_mol": {"ωB97M-V": -51.8, "PW6B95-D3(BJ)": -56.0, "PBE0-D3(BJ)": -60.2, "r²SCAN-D4": -41.1, "range": "19.1 kJ/mol, 37% of their mean size", "signs": "agree"}, "entropy_at_298_K_J_mol_K": -183.0, "parting": ["Nb–N 2.37 Å, order 0.37", "H–Si 2.78 Å, order 0.00"], "forming": ["Nb–Si 2.64 Å, order 0.79", "H–N 1.02 Å, order 0.92"], "charge_on_the_first_reactants_atoms_e": 0.22}]}], "run_times": ["search over shapes, conformers and spins, with the learned potential OrbMol-v2, 2 runs (37 to 42 atoms): 203 to 233 s each on 16 vCPUs (AMD EPYC).", "ωB97X-D3(BJ) relaxations and vibrations, and single points in four functionals, in PySCF, 2 runs (37 to 42 atoms): 7,477 to 8,097 s each on 32 vCPUs (AMD EPYC).", "search over shapes, conformers and spins, with the learned potential OrbMol-v2, 2 runs (5 to 10 atoms): 15 to 25 s each on 4 vCPUs (AMD EPYC).", "ωB97X-D3(BJ) relaxations and vibrations, and single points in four functionals, in PySCF (5 atoms): 83 s on 8 vCPUs (Intel Xeon).", "ωB97X-D3(BJ) relaxations and vibrations, and single points in four functionals, in PySCF (10 atoms): 95 s on 4 vCPUs (AMD EPYC).", "search for a reaction's path, with the learned potential OrbMol-v2 (47 atoms): 4,373 s on 16 vCPUs (AMD EPYC).", "ωB97X-D3(BJ) saddle search and vibrations, and single points in four functionals, in PySCF (47 atoms): 24,884 s on 32 vCPUs (Intel Xeon).", "a saddle search in PySCF, with no result as it passed its time limit: 60,004 s on 32 vCPUs (AMD EPYC).", "a saddle search in PySCF, with no result as it passed its time limit: 60,004 s on 60 vCPUs (AMD EPYC).", "ωB97X-D3(BJ) relaxation of a complex, its vibrations, and single points in four functionals, in PySCF, 2 runs (47 atoms): 16,766 to 34,512 s each on 32 vCPUs (AMD EPYC).", "ωB97X-D3(BJ) relaxation of a complex, in PySCF (47 atoms): 11,446 s on 32 vCPUs (AMD EPYC).", "search for a reaction's path, with the learned potential OrbMol-v2 (47 atoms): 3,274 s on 32 vCPUs (AMD EPYC)."]}